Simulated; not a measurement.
{"formula": "Cs2Os2OF10", "space_group": "P2/c", "property": "a calculation that gave no result", "of": {"calculation": "a fit to the energies of spin orders", "settings": {"transition": "Néel"}}, "method": {"name": "a fit to the energies of spin orders, for the crystal as relaxed in r²SCAN", "program": "The DFT code for the ground state"}, "notes": ["The remaining notes are on the crystal's structure and ground state.", "With spin–orbit coupling a gap in r²SCAN is usually too narrow, so it needn't be nearer the real one than the gap without.", "The magnetic orders were compared without spin–orbit coupling, which is strong on Os, and can change which is lowest.", "r²SCAN can choose the wrong magnetic order, or give one to a crystal that really has none."], "caution": "The crystal's structure or ground state is in some doubt; see the notes after the results.", "structure": {"cell": {"a": 7.456, "b": 5.126, "c": 14.039, "beta": 100.58}, "sites": [["Cs", "4g", 0.2665, 0.115, 0.0886], ["Os", "4g", 0.2099, 0.4818, 0.8324], ["O", "2e", 0, 0.4142, 0.25], ["F", "4g", 0.0907, 0.1709, 0.8606], ["F", "4g", 0.1419, 0.3668, 0.4451], ["F", "4g", 0.2945, 0.3324, 0.7252], ["F", "4g", 0.3422, 0.2124, 0.3129], ["F", "4g", 0.4241, 0.3486, 0.914]], "relaxed_in": "r²SCAN", "starting_structure": "a guess, made by putting other elements into another crystal's structure, and relaxing or resizing it with learned potentials"}, "ground_state": {"method": "r²SCAN", "program": "dft", "energy_above_hull_meV_per_atom": 0, "magnetic_order": "antiferromagnetic"}, "notes_on_the_results": {"notes": ["The calculation in r²SCAN gave no ordering temperature. The couplings were to be fitted to the energies of collinear orders. 14 runs were made, in cells of up to 60 atoms, of which 8 are left out, for moments that changed their sizes or directions. The k-meshes have 12 to 18 points. That leaves too few to fix the couplings, so there are no values. Spins that turn over or change size with their order don't follow a Heisenberg model.", "The remaining notes are on the crystal's structure and ground state.", "The crystal's relaxation moved far from the starting structure.", "Without a U, the gap in r²SCAN of a compound with moments on an open d shell can be several times too narrow."]}, "run_times": {"this_calculation": ["r²SCAN single point, 22 runs (spin-polarised): from 7 s (30 atoms, 18 k-points) to 78 s (60 atoms, 15 k-points) on 16 vCPUs, summing to 6.7 min."]}}